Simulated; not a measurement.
{"formula": "CaMnAl9", "space_group": "P6_3/mmc", "property": "orbital make-up of the electronic states", "method": {"name": "r²SCAN, with Löwdin's projections of the states", "program": "our DFT code", "known_error": "In our tests on 61 crystals, our DFT code and VASP agreed within 0.05 eV on a centre and 1 point on a share nine times in ten, but another choice of orbitals often changes a share by 10 to 60% of itself, and typically moves a centre by 0.1 eV, or by 0.3 for an early metal's d and 0.7 for a metal's p."}, "notes": ["Our DFT code projects the states on free atoms' orbitals, made orthogonal by Löwdin's method, and our own script averages over energy, so counts and shares are approximate.", "A shell's centre is the mean energy of the middle 80% of its filled states, over all its element's atoms, and its marks are the means around their 10% and 90% points. Its count includes its share of the bonds, so a formally empty shell has one too.", "Energies are from the Fermi level, and states are counted down to −12 eV, or −17 for Al 3p. A shell may have gaps between its marks, so its centre is a mean and needn't be a level. Weight in a distant band can pull a mark far out, and the centre too.", "Densities of states are of both spins, and are converged to about 5%, except beside narrow peaks and in dips. Those at the Fermi level are averaged over about 0.1 eV, so beside a steep edge they take in its tail.", "The rest of the states lies in shells that aren't named, such as most elements' outer s, or in no orbital, as between the atoms. Most metals' empty p shells aren't projected on, so their neighbours' counts and shares take in part of that weight.", "The empty d shell of Ca is projected on for the shares, and not for the counts.", "The d shell of Ca is wide enough to take in part of the neighbours' states, so its weight at the Fermi level can be too high.", "The remaining notes are on the crystal's structure and ground state.", "r²SCAN can give a metal moments that are too large, or that the real one lacks, and can choose the wrong order."], "caution": "The crystal's structure or ground state is in some doubt; see the notes after the results.", "structure": {"cell": {"a": 7.397, "c": 8.27}, "sites": [["Ca", "2b", 0, 0, 0.25], ["Mn", "2c", "1/3", "2/3", 0.25], ["Al", "6h", 0.5295, 0.059, 0.25], ["Al", "12k", 0.2084, 0.4168, 0.022]], "relaxed_in": "r²SCAN", "starting_structure": "a guess, made by putting other elements into another crystal's structure, and relaxing or resizing it with learned potentials"}, "values": {"filled_shells": {"Mn 3d": {"electrons_per_atom": 6.2, "centre_eV": -1.88, "lower_mark_eV": -3.7, "upper_mark_eV": -0.5}, "Al 3p": {"electrons_per_atom": 2.2, "centre_eV": -3.68, "lower_mark_eV": -8.0, "upper_mark_eV": -0.7}}, "states_at_the_fermi_level_per_eV_per_atom": 0.38, "mean_states_per_eV_per_atom_in_ranges_from_the_fermi_level": {"−1.5 to 0 eV": 0.49, "−0.3 to 0 eV": 0.45, "0 to 0.3 eV": 0.38, "0 to 1.5 eV": 0.42}, "shares_at_the_fermi_level_percent": {"Al 3p": 57, "Mn 3d": 20, "Ca 3d": 4, "the rest": 19}, "states_at_the_fermi_level_per_eV_per_atom_of_its_element": {"Ca 3d": 0.16, "Mn 3d": 0.83, "Al 3p": 0.26}}, "ground_state": {"method": "r²SCAN", "program": "our DFT code", "energy_above_hull_meV_per_atom": 55, "magnetic_order": "antiferromagnetic"}, "notes_on_the_results": {"notes": ["Within 1.5 eV of the Fermi level the density of states, per eV and atom and averaged over about 0.1 eV, is highest (0.64) at +1.40 eV. Within 1.5 eV of the Fermi level it is lowest (0.28) at +0.90 eV.", "The remaining notes are on the crystal's structure and ground state.", "In its magnetic order, a distortion shifts atoms by up to 0.07 Å, which is averaged out in the structure that is given."]}, "run_times": {"this_property": ["Our DFT code, r²SCAN single point with density of states, 2 runs (44 atoms, 108 k-points, 400-point k-mesh for the density of states, spin-polarised): 2.5 to 3.3 min each on 16 vCPUs (AMD EPYC).", "Of these, the runs added for the analysis of the shells (methods run: r²SCAN) used 53 vCPU-minutes.", "Of these, the runs added for the analysis of the Fermi level (methods run: r²SCAN) used 41 vCPU-minutes.", "A calculation may also rest on runs that weren't added for it."]}}